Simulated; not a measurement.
{"formula": "Sr4GaTaO8", "space_group": "Cmmm", "property": "lattice thermal conductivity", "of": {"temperature_K": 300}, "method": {"name": "the phonons' Boltzmann equation with three-phonon, four-phonon and isotope scattering, and wave-like tunnelling between branches, on forces from r²SCAN", "program": "The DFT code, phono3py 4.13 and FourPhonon 1.3, with our own scripts for the force constants", "known_error": "In our test of r²SCAN near 300 K on 44 crystals that are bonded in three dimensions, it lay typically 13% above single crystals' measured values and 50% above polycrystals', and one in ten was off by a factor of 2."}, "notes": ["The crystal is taken as perfectly ordered, and any mixing of its elements on one kind of site, as in a solid solution, would usually lower the conductivity, and greatly if their masses differ widely.", "The conductivity is a mean over directions, for the perfect lattice as it is at 0 K, whether or not that survives to this temperature.", "The force constants were fitted to the forces in 100 randomly displaced supercells, with Born charges found by perturbation theory with r²SCAN.", "The strongest bonds set the cubic forces' share, which says little of a loosely held atom.", "The carriers' medians are weighted by the heat that each mode carries, and that of the free path needn't be the product of the other two. These medians follow whichever modes still carry the heat, so more scattering can raise them.", "Branches are counted from the lowest at each wavevector.", "The phonons' mesh has 486 wavevectors, and a listed mode's share of the heat is that of all its equivalent wavevectors together. The modes nearest Γ also stand for the longer waves that the mesh misses, so their shares, and those of the lowest frequencies, depend on the mesh. The four-phonon rates are sampled at random, so the lifetime and share of a mode that is scattered mostly that way can be far off.", "Tunnelling between branches is in the conductivity, and is left out of the shares of the heat and of the medians.", "An element's sites are numbered in the order in which the structure lists them.", "Wavevectors q are in the reciprocal axes of the conventional cell. After ≡ comes the shortest equivalent one.", "The values leave out spin–orbit coupling.", "The remaining notes are on the crystal's structure and ground state.", "In a wide-gap oxide of Ti, V, Nb, Ta, Mo or W, the gap in r²SCAN is typically 0 to 15% below the measured edge of absorption, by our tests."], "values": {"conductivity_W_per_m_K": 3.4, "conductivity_by_axis_W_per_m_K": {"a": 3.9, "b": 2.8, "c": 3.5}, "isotopically_pure_conductivity_W_per_m_K": 3.4, "conductivity_in_100_nm_grains_W_per_m_K": 2.8, "conductivity_by_axis_within_one_100_nm_grain_W_per_m_K": {"a": 3.1, "b": 2.3, "c": 2.9}, "frequency_below_which_heat_is_carried_in_100_nm_grains_cm-1": {"50%": 112, "90%": 358}, "percent_of_heat_by_the_lowest_three_branches_in_100_nm_grains": 44, "lattice_thermal_diffusivity_mm2_per_s": 1.4, "isochoric_heat_capacity_MJ_per_m3_K": 2.46, "heat_carriers": {"median_free_path_nm": 11, "median_speed_km_per_s": 3.0, "median_lifetime_ps": 3.9, "percent_of_heat_capacity_that_carries_half_the_heat": 1.2}, "frequency_below_which_heat_is_carried_cm-1": {"50%": 66, "90%": 325}, "percent_of_heat_by_frequency_cm-1": {"0 to 50": 34, "50 to 100": 24, "100 to 150": 13, "150 to 200": 8, "200 to 250": 6, "250 to 300": 4, "300 to 350": 3, "350 to 400": 2, "400 to 450": 2, "over 450": 5}, "percent_of_heat_by_branch": {"1": 18, "2": 23, "3": 14, "4": 1, "5": 1, "6": 2, "7 to 42": 41}, "modes_that_carry_the_most_heat": [{"branch": 3, "at": "q = (1/9, 0, 1/9)", "equivalent_wavevectors": 4, "frequency_cm-1": 56, "speed_km_per_s": 5.6, "lifetime_ps": 12, "percent_of_heat": 3.4}, {"branch": 3, "at": "q = (1/9, 0, 0)", "equivalent_wavevectors": 2, "frequency_cm-1": 39, "speed_km_per_s": 5.7, "lifetime_ps": 21, "percent_of_heat": 3.3}, {"branch": 2, "at": "q = (0, 1/3, 0)", "equivalent_wavevectors": 2, "frequency_cm-1": 29, "speed_km_per_s": 3.1, "lifetime_ps": 39, "percent_of_heat": 2.6}, {"branch": 3, "at": "q = (0, 0, 1/9)", "equivalent_wavevectors": 2, "frequency_cm-1": 40, "speed_km_per_s": 5.7, "lifetime_ps": 16, "percent_of_heat": 2.5}, {"branch": 1, "at": "q = (1/9, 0, 0)", "equivalent_wavevectors": 2, "frequency_cm-1": 22, "speed_km_per_s": 3.2, "lifetime_ps": 48, "percent_of_heat": 2.5}, {"branch": 2, "at": "q = (1/9, 0, 0)", "equivalent_wavevectors": 2, "frequency_cm-1": 24, "speed_km_per_s": 3.4, "lifetime_ps": 39, "percent_of_heat": 2.2}, {"branch": 2, "at": "q = (0, 0, 1/9)", "equivalent_wavevectors": 2, "frequency_cm-1": 24, "speed_km_per_s": 3.5, "lifetime_ps": 35, "percent_of_heat": 2.1}, {"branch": 2, "at": "q = (1/9, 1/3, 1/9)", "equivalent_wavevectors": 8, "frequency_cm-1": 43, "speed_km_per_s": 3.0, "lifetime_ps": 12, "percent_of_heat": 1.9}], "heat_capacity_weighted_anharmonic_linewidth_percent_of_frequency": 3.7, "cubic_forces_at_classical_thermal_displacements_percent_of_harmonic": 15, "four_phonon_percent_of_heat_carrying_phonons_scattering": 18, "tunnelling_percent_of_conductivity": 15}, "structure": {"cell": {"a": 5.564, "b": 12.619, "c": 5.555}, "sites": [["Sr", "4i", 0, 0.3515, 0], ["Sr", "4j", 0, 0.1446, 0.5], ["Ga", "2a", 0, 0, 0], ["Ta", "2c", 0.5, 0, 0.5], ["O", "4i", 0, 0.1589, 0], ["O", "4j", 0, 0.34, 0.5], ["O", "8o", 0.2508, 0, 0.2518]], "relaxed_in": "r²SCAN", "starting_structure": "a guess, made by putting other elements into another crystal's structure, and relaxing or resizing it with learned potentials"}, "ground_state": {"method": "r²SCAN", "program": "dft", "energy_above_hull_meV_per_atom": 0, "magnetic_order": "none"}, "notes_on_the_results": {"notes": ["The conductivity would be 26% higher without four-phonon scattering, and 1% lower in the relaxation-time approximation.", "Our own correction for the longest sound waves, which phono3py's mesh samples poorly, gives 11% of the conductivity.", "The grains' walls are taken to scatter every phonon. The conductivity in grains includes 0.52 W/(m K) of tunnelling, which was calculated again with the walls' scattering added to the modes' widths. The values by axis within one grain include tunnelling.", "Tunnelling isn't calculated again for the mean values without four-phonon scattering and with one isotope of each element, but is held at 0.52 W/(m K).", "By the fitted force constants, the lowest optical mode at Γ is 61 cm⁻¹, moving the atoms mostly along c, with 56% of its kinetic energy on O (22% on O1 and 17% on O3) and 44% on Sr (41% on Sr2); and the lowest mode of the waves that double the cell, at the zone-boundary point q = (1, 0, 0) ≡ (0, 1, 0), is 65 cm⁻¹, moving the atoms mostly along a, with 41% of its kinetic energy on Sr (26% on Sr2 and 15% on Sr1), 33% on Ta, 15% on O (11% on O3) and 11% on Ga. A mode can be low because its atoms are heavy, so these shares needn't show which atom is held most loosely.", "A separate calculation of its harmonic spectrum, by frozen waves, found no imaginary mode at its own wavevectors."]}, "run_times": {"this_property": ["Drawing of randomly displaced supercells: 2 s on 4 vCPUs (AMD EPYC).", "r²SCAN single point, 58 runs: from 7 s (70 atoms, 4 k-points) to 15 s (70 atoms, 6 k-points) on 16 vCPUs (AMD EPYC), summing to 10 min.", "r²SCAN single point, 46 runs: from 13 s (42 atoms, 4 k-points) to 28 s (56 atoms, 6 k-points) on 4 vCPUs (AMD EPYC), summing to 14 min.", "r²SCAN DFPT permittivity and Born charges with their ground state (14 atoms, 48 k-points, further k-points of its own for the field's response): 21 s on 16 vCPUs (AMD EPYC).", "phono3py and FourPhonon, phonon Boltzmann transport with three-phonon scattering and randomly sampled four-phonon processes, after a fit of force constants to given forces (14 atoms, 486 three-phonon q-points): 3.4 min on 16 vCPUs (Intel Xeon).", "Together these used 4.6 vCPU-hours."]}}